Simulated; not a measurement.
{"formula": "Zr2AsTe", "space_group": "P6_3/mmc", "property": "Bader charges", "method": {"name": "r²SCAN, with Bader's analysis of the density", "program": "our DFT code", "known_error": "In our tests on over 100 crystals, our DFT code's and VASP's mean charges of an element differed by 0.01 e in the median, and by about 0.3 e at most, in perchlorates, where our DFT code's match a calculation with all the electrons."}, "notes": ["A Bader charge is not an oxidation state: in a salt it's usually smaller, and in an alloy it also counts how the atoms share the space.", "Our own script averages the atoms' charges, and gives any maximum of the density on a bond between two like atoms of a non-metal or metalloid to those atoms.", "Electrons between the atoms, as in an electride, count as an atom's unless the density has a maximum there.", "The values leave out spin–orbit coupling."], "values": {"mean_charges_e": {"Zr": 1.52, "As": -1.84, "Te": -1.21}, "mean_basin_volumes_Å3": {"Zr": 15.5, "As": 26.1, "Te": 33.9}}, "structure": {"cell": {"a": 4.004, "c": 13.101}, "sites": [["Zr", "4f", "1/3", "2/3", 0.6003], ["As", "2a", 0, 0, 0], ["Te", "2c", "1/3", "2/3", 0.25]], "relaxed_in": "r²SCAN", "starting_structure": "a guess, made by putting other elements into another crystal's structure, and relaxing or resizing it with learned potentials"}, "ground_state": {"method": "r²SCAN", "program": "our DFT code", "energy_above_hull_meV_per_atom": 0, "magnetic_order": "none"}, "run_times": {"this_property": ["Our DFT code, r²SCAN single point with Bader charges (8 atoms, 576 k-points): 17 s on 4 vCPUs (AMD EPYC)."]}}